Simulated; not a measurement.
{"material": "amorphous Mg₄₈Si₃₆Sr₁₆ oxynitride with 20% N", "family": "silicate, aluminate and oxynitride glasses", "design": {"Al": 0, "Mg": 48, "Sr": 16, "La": 0, "Y": 0, "Sc": 0, "Ta": 0, "Ti": 0, "nitrogen": 20}, "nominal_atomic_percent": {"Mg": 21.46, "Si": 16.1, "Sr": 7.15, "O": 44.23, "N": 11.06}, "method": "One small cell of this glass, which a learned potential quenched from the melt. r²SCAN in the DFT code relaxed the atoms without spin, in a cell whose volume the potential had set, and HSE06 was run on the result. A gap lies between a cell's highest filled and lowest empty levels at Γ, so tail and defect states count. The formation energy is from the elements' crystals and O₂ and N₂ molecules, with no correction. The quench is many orders of magnitude faster than any real melt's, and the glass has no hydrogen or pores, so a deposited film may be denser or lighter. This composition may crystallise, unmix or lose nitrogen when it is really melted.", "check_against_measurements": "None of these values has been checked against measurements.", "atoms_in_the_cell": {"Mg": 18, "N": 10, "O": 36, "Si": 14, "Sr": 5}, "shows_crystalline_order": false, "formation_energy_ev_per_atom": -2.542, "r2scan_gap_ev": 2.693, "hse06_gap_ev": 3.538, "relaxation": {"converged": true, "steps": 10, "energy_change_ev": -0.122, "largest_force_left_ev_per_angstrom": 0.016}, "structure_from_the_learned_potential": {"cubic_cell_side_angstrom": 10.193, "positions_angstrom": {"Mg": [[4.417, 8.375, 7.118], [5.941, 5.587, 8.189], [0.4, 4.331, 9.305], [6.499, 8.777, 9.12], [1.164, 6.357, 6.153], [5.4, 3.502, 10.043], [2.186, 0.657, 6.924], [10.156, 9.28, 1.5], [5.857, 4.35, 3.341], [6.525, 6.266, 1.419], [4.699, 1.438, 2.094], [9.477, 8.596, 5.783], [8.704, 6.161, 4.214], [7.199, 9.489, 4.122], [2.977, 3.299, 8.027], [1.775, 1.009, 3.128], [0.438, 3.675, 4.473], [1.538, 8.56, 8.582]], "N": [[9.002, 3.679, 0.534], [6.698, 5.21, 9.926], [3.653, 1.114, 3.928], [2.438, 0.237, 9.092], [7.077, 5.232, 6.302], [8.979, 4.359, 8.161], [7.671, 5.193, 2.738], [2.545, 6.934, 4.618], [1.852, 5.614, 10.088], [8.516, 2.743, 5.852]], "O": [[4.349, 2.174, 8.947], [7.019, 2.725, 9.03], [2.344, 3.451, 4.222], [4.151, 4.866, 8.757], [3.237, 7.398, 8.465], [5.739, 10.096, 5.316], [0.306, 0.96, 6.7], [0.227, 0.809, 0.605], [4.746, 6.135, 2.96], [0.887, 8.192, 0.175], [6.214, 8.168, 0.912], [9.552, 6.269, 1.026], [1.682, 6.798, 2.189], [4.356, 8.649, 3.638], [6.502, 0.403, 2.405], [2.428, 1.807, 1.396], [7.667, 7.691, 5.17], [1.411, 2.663, 9.205], [5.085, 7.005, 5.539], [0.139, 1.696, 4.091], [6.309, 7.502, 7.604], [3.273, 9.513, 5.986], [5.078, 9.852, 8.291], [8.602, 0.055, 5.219], [0.505, 7.965, 7.098], [8.406, 9.064, 2.331], [10.163, 7.497, 4.255], [0.085, 4.374, 2.737], [4.578, 0.215, 0.582], [1.969, 5.098, 7.495], [3.247, 2.248, 6.412], [5.013, 3.342, 4.796], [9.783, 5.104, 5.601], [5.067, 3.338, 1.783], [7.71, 9.985, 10.105], [1.466, 9.207, 2.929]], "Si": [[9.039, 4.845, 1.78], [7.888, 4.105, 9.473], [8.569, 4.339, 6.525], [4.145, 7.063, 4.177], [3.574, 2.602, 4.827], [1.665, 1.374, 0.014], [2.808, 5.829, 8.701], [0.896, 6.68, 0.744], [6.652, 6.835, 6.1], [7.138, 9.481, 1.362], [1.432, 7.68, 3.596], [4.243, 9.938, 4.731], [9.473, 1.398, 5.501], [4.14, 0.59, 9.268]], "Sr": [[9.114, 1.495, 8.775], [2.759, 4.342, 2.029], [6.025, 2.0, 6.705], [8.599, 1.933, 2.277], [3.631, 8.346, 1.186]]}}, "structure_relaxed_by_dft": {"cubic_cell_side_angstrom": 10.193, "positions_angstrom": {"Mg": [[4.433, 8.395, 7.118], [5.937, 5.586, 8.171], [0.429, 4.35, 9.241], [6.497, 8.779, 9.124], [1.119, 6.352, 6.186], [5.422, 3.515, 10.054], [2.187, 0.665, 6.932], [10.161, 9.256, 1.484], [5.862, 4.348, 3.318], [6.686, 6.297, 1.383], [4.709, 1.439, 2.122], [9.487, 8.61, 5.76], [8.685, 6.169, 4.22], [7.17, 9.512, 4.15], [2.978, 3.282, 8.036], [1.772, 0.994, 3.149], [0.483, 3.703, 4.441], [1.527, 8.55, 8.573]], "N": [[8.989, 3.678, 0.5], [6.701, 5.242, 9.915], [3.646, 1.101, 3.937], [2.428, 0.223, 9.097], [7.079, 5.246, 6.311], [8.998, 4.388, 8.143], [7.724, 5.166, 2.737], [2.508, 6.941, 4.665], [1.872, 5.615, 10.081], [8.485, 2.717, 5.92]], "O": [[4.333, 2.168, 9.006], [7.001, 2.801, 8.965], [2.388, 3.465, 4.246], [4.151, 4.859, 8.711], [3.229, 7.39, 8.431], [5.715, 10.075, 5.351], [0.313, 0.957, 6.679], [0.185, 0.784, 0.568], [4.714, 6.105, 3.008], [0.934, 8.181, 0.188], [6.225, 8.181, 0.93], [9.575, 6.27, 1.036], [1.684, 6.776, 2.21], [4.351, 8.627, 3.661], [6.505, 0.41, 2.427], [2.387, 1.792, 1.397], [7.638, 7.703, 5.149], [1.39, 2.646, 9.192], [5.056, 6.985, 5.574], [0.13, 1.726, 4.095], [6.304, 7.526, 7.591], [3.254, 9.505, 5.999], [5.059, 9.858, 8.323], [8.604, 0.065, 5.199], [0.46, 7.964, 7.114], [8.411, 9.077, 2.304], [10.143, 7.497, 4.237], [0.151, 4.317, 2.673], [4.556, 0.203, 0.62], [1.938, 5.081, 7.515], [3.288, 2.232, 6.424], [5.053, 3.305, 4.788], [9.762, 5.088, 5.566], [5.059, 3.325, 1.782], [7.66, 10.042, 10.106], [1.466, 9.195, 2.925]], "Si": [[9.084, 4.817, 1.764], [7.898, 4.155, 9.44], [8.566, 4.342, 6.52], [4.113, 7.04, 4.21], [3.605, 2.592, 4.84], [1.632, 1.365, 0.012], [2.818, 5.825, 8.681], [0.922, 6.672, 0.752], [6.646, 6.837, 6.096], [7.138, 9.505, 1.365], [1.422, 7.668, 3.607], [4.222, 9.929, 4.748], [9.464, 1.412, 5.502], [4.121, 0.585, 9.308]], "Sr": [[9.102, 1.566, 8.72], [2.753, 4.327, 2.033], [6.038, 2.017, 6.721], [8.631, 1.928, 2.215], [3.639, 8.325, 1.22]]}}, "run_times": ["a learned potential's quench at 7 K/ps in LAMMPS, 4 melts to a run, 4 runs (396 to 400 atoms): 2,886 to 5,282 s each on 4 vCPUs (AMD EPYC, Intel Xeon).", "a learned potential's quench of 6 small cells in LAMMPS (78 atoms): 278 s on 4 vCPUs (AMD EPYC).", "r²SCAN relaxation, 6 runs (76 to 85 atoms): 27 to 79 s each on 16 vCPUs (AMD EPYC, Intel Xeon).", "r²SCAN single point, 6 runs (76 to 85 atoms): 8 to 12 s each on 16 vCPUs (AMD EPYC).", "HSE06 single point, 6 runs (76 to 85 atoms): 20 to 36 s each on 16 vCPUs (AMD EPYC, Intel Xeon)."]}